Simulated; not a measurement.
{"formula": "La8MgNi2Al", "space_group": "Imm2", "property": "orbital make-up of the electronic states", "method": {"name": "r²SCAN, with Löwdin's projections of the states", "program": "our DFT code", "known_error": "In our tests on 61 crystals, our DFT code and VASP agreed within 0.05 eV on a centre and 1 point on a share nine times in ten, but another choice of orbitals often changes a share by 10 to 60% of itself, and typically moves a centre by 0.1 eV, or by 0.3 for an early metal's d and 0.7 for a metal's p."}, "notes": ["Our DFT code projects the states on free atoms' orbitals, made orthogonal by Löwdin's method, and our own script averages over energy, so counts and shares are approximate.", "A shell's centre is the mean energy of the middle 80% of its filled states, over all its element's atoms, and its marks are the means around their 10% and 90% points. Its count includes its share of the bonds, so a formally empty shell has one too.", "Energies are from the Fermi level, and states are counted down to −12 eV, or −17 for La 5d and Al 3p. A shell may have gaps between its marks, so its centre is a mean and needn't be a level. Weight in a distant band can pull a mark far out, and the centre too.", "Densities of states are of both spins, and are converged to about 5%, except beside narrow peaks and in dips. Those at the Fermi level are averaged over about 0.1 eV, so beside a steep edge they take in its tail.", "The rest of the states lies in shells that aren't named, such as most elements' outer s, or in no orbital, as between the atoms. Most metals' empty p shells aren't projected on, so their neighbours' counts and shares take in part of that weight.", "The d shell of La is wide enough to take in part of the neighbours' states, so its weight in the filled states and at the Fermi level can be too high.", "The f shell of La is empty in the free atom, so its count is mixed in from other states, and its weight in the filled states and at the Fermi level depends much on the projection."], "caution": "The crystal's structure or ground state is in some doubt; see the notes after the results.", "structure": {"cell": {"a": 10.012, "b": 10.009, "c": 14.123}, "sites": [["La", "2a", 0, 0, 0], ["La", "2a", 0, 0, 0.3757], ["La", "2b", 0, 0.5, 0.1249], ["La", "2b", 0, 0.5, 0.7381], ["La", "4c", 0.193, 0, 0.7861], ["La", "4d", 0, 0.1957, 0.5934], ["La", "8e", 0.1895, 0.1835, 0.1827], ["La", "8e", 0.1937, 0.3065, 0.9367], ["Mg", "4d", 0, 0.3498, 0.3665], ["Ni", "4c", 0.218, 0, 0.5797], ["Ni", "4d", 0, 0.2147, 0.7975], ["Al", "4c", 0.35, 0, 0.0173]], "relaxed_in": "r²SCAN", "starting_structure": "a guess, made by putting other elements into another crystal's structure, and relaxing or resizing it with learned potentials"}, "values": {"filled_shells": {"La 5d": {"electrons_per_atom": 2.3, "centre_eV": -1.32, "lower_mark_eV": -3.0, "upper_mark_eV": -0.2}, "La 4f": {"electrons_per_atom": 0.1, "centre_eV": -1.11, "lower_mark_eV": -2.4, "upper_mark_eV": -0.1}, "Ni 3d": {"electrons_per_atom": 8.8, "centre_eV": -2.1, "lower_mark_eV": -2.4, "upper_mark_eV": -1.6}, "Al 3p": {"electrons_per_atom": 2.3, "centre_eV": -1.67, "lower_mark_eV": -3.9, "upper_mark_eV": -0.5}}, "states_at_the_fermi_level_per_eV_per_atom": 1.11, "mean_states_per_eV_per_atom_in_ranges_from_the_fermi_level": {"−1.5 to 0 eV": 0.97, "−0.3 to 0 eV": 0.98, "0 to 0.3 eV": 1.23, "0 to 1.5 eV": 1.44}, "shares_at_the_fermi_level_percent": {"La 5d": 70, "La 4f": 7, "Ni 3d": 6, "Al 3p": 4, "the rest": 13}, "states_at_the_fermi_level_per_eV_per_atom_of_its_element": {"La 5d": 1.16, "La 4f": 0.12, "Ni 3d": 0.39, "Al 3p": 0.55}}, "ground_state": {"method": "r²SCAN", "program": "our DFT code", "energy_above_hull_meV_per_atom": 16, "magnetic_order": "ferromagnetic", "kind_of_order_is_decided_in_this_method": false}, "notes_on_the_results": {"notes": ["Within 1.5 eV of the Fermi level the density of states, per eV and atom and averaged over about 0.1 eV, is highest (2.05) at the upper end of that range. Within 1.5 eV of the Fermi level it is lowest (0.86) at the lower end of that range.", "The remaining notes are on the crystal's structure and ground state.", "The magnetic order is undecided, since the lowest states are too close to rank with confidence. DFT often gives a metal weak moments that the real one lacks, so this one's may not be real."]}, "run_times": {"this_property": ["Our DFT code, r²SCAN single point with density of states (24 atoms, 5×5×5 k-mesh, 10×10×10 k-mesh for the density of states, spin-polarised): 38 min on 16 vCPUs (Intel Xeon)."]}}